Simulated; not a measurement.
{"material": "R-3c Ga₂O₃(01-12) on Cmcm MgTi₂O₅(110)", "family": "junctions of semiconductors and insulators", "design": {"substrate": "MgTi2O5", "film": "Ga2O3 R-3c", "fit": 1}, "method": "One abrupt interface between two stoichiometric slabs in vacuum, at 0 K, with the film strained to the substrate. Indices are on the axes of each space group's standard setting. Each crystal was relaxed beforehand in r²SCAN+rVV10 in VASP. The learned potential PET-MAD ranked its faces and endings, and with D3 chose the arrangement, and but for magnetic metals and some other magnets set the film's thinning and inner displacements and each slab's far face, which DFT holds as they are. r²SCAN+rVV10 in our DFT code (PAW, 480 eV, dipole correction) relaxed up to 6 Å on each side of the interface, and the same atoms of each slab alone, for up to three pairs of endings. The values are those of the pair with the highest work of separation less the cost of its two cuts, which is the potential's less what the bare slabs gain in DFT. Band edges are those of the unstrained bulk crystals in HSE06, plus any spin–orbit shift from r²SCAN in VASP, lined up by the atoms' potentials in each slab's middle, and followed to the interface along any field there.", "check_against_measurements": {"summary": "The valence offsets were compared with published measurements on 103 pairs, whatever face was measured, and the conduction offsets on 40, many of them derived from measured gaps. They were 0.91 and 0.93 eV off (root mean square). Half of the valence offsets were within 0.38 eV, but 19 missed by over 1 eV, and the worst by 3.9 eV. Sorted afterwards, those with a face that is said to be made neutral by a partly filled plane, or with a warning of a field, did no better than predicting no change, and those with a gap of over 6 eV were about 1.2 eV off. The work and the dipole are unchecked. About a fifth of the library was added after this comparison: most of its magnets, ordered alloys and semimetals, every crystal of over 24 atoms, and those with Pr, Nd or a noble gas.", "properties": {"valence offset": {"bar": "missed, with a mean error in a change of 0.92 eV, against a bar of 0.35 and 1.76 for predicting no change", "least_change_taken_as_resolved": "0.95 eV"}, "conduction offset": {"bar": "missed, with a mean error in a change of 0.70 eV, against a bar of 0.35 and 1.42 for predicting no change", "least_change_taken_as_resolved": "0.95 eV"}}}, "known_limit": "Our DFT code often warns that a k-mesh, which is shifted off Γ, lacks the crystal's symmetry. For 107 bulk crystals with that warning, the HSE06 gaps were within 0.1 eV of VASP's. Its effect on the slabs is untested.", "warnings": ["Nothing tests how far the two crystals would react in time, or whether this interface could be grown. Other faces, endings or oxygen contents can give very different values."], "substrate": {"formula": "MgTi2O5", "space_group": "Cmcm", "lattice_lengths_A": [3.732, 9.705, 9.969], "face": "(110)", "cells_in_the_ending": 1, "outer_planes_before_relaxing": "O₂, MgTi₂O at 0.5 Å, O₂ at 0.9 Å, O₂ at 1.3 Å", "on_the_relaxed_bare_face": "each element's outermost atom lies at a depth of 0.0 Å for O, 0.4 Å for Mg and 0.7 Å for Ti", "hse06_gap_eV": 4.45, "r2scan_rvv10_gap_without_spin_orbit_coupling_eV": 3.23, "spin_orbit_coupling_included": false, "bare_ionisation_energy_eV": 7.73, "bare_electron_affinity_eV": 3.28}, "film": {"formula": "Ga2O3", "space_group": "R-3c", "lattice_lengths_A": [4.985, 4.985, 13.421], "face": "(01-12)", "cells_in_the_ending": 1, "outer_planes_before_relaxing": "O₂, Ga₂ at 0.3 Å, O₂ at 1.1 Å, Ga₂ at 1.9 Å", "on_the_relaxed_bare_face": "each element's outermost atom lies at a depth of 0.0 Å for O and 0.4 Å for Ga", "note": "The lattice lengths are the unstrained crystal's, and the bare levels the strained film's.", "hse06_gap_eV": 4.63, "r2scan_rvv10_gap_without_spin_orbit_coupling_eV": 3.53, "spin_orbit_coupling_included": true, "bare_ionisation_energy_eV": 8.1, "bare_electron_affinity_eV": 3.47}, "fit": "2 cells of Ga₂O₃(01-12) on 1 of MgTi₂O₅(110), with [01-1-1] along [1-10], in 51.8 Å² and 196 atoms; the film is strained by +0.0% and −2.3% in the plane and +1.4% along its normal", "values": {"valence_offset_eV": 0.15, "conduction_offset_eV": 0.34, "work_of_separation_J_per_m2": 1.51, "shortest_distance_across_A": 1.9, "interface_dipole_eV": 0.53, "alignment": "staggered (type II), with the lower conduction edge in MgTi₂O₅ and the higher valence edge in Ga₂O₃"}, "standard_errors": {}, "definitions": {"valence_offset_eV": "The film's valence edge less the substrate's.", "conduction_offset_eV": "The film's conduction edge less the substrate's.", "work_of_separation_J_per_m2": "The energy to part the interface into two relaxed slabs, with the film still strained.", "shortest_distance_across_A": "The shortest distance between an atom of the substrate and one of the film.", "interface_dipole_eV": "How far joining raises the film's levels against the substrate's, from where a common vacuum level puts them."}, "search": ["the learned potential PET-MAD, with D3's dispersion, relaxed 32 placings, and has a work of separation of 1.54 J/m² for this one", "MgTi₂O₅ ends, before relaxing and in one cell of its face, in O₂, MgTi₂O at 0.5 Å, O₂ at 0.9 Å, O₂ at 1.3 Å", "Ga₂O₃ ends, before relaxing and in one cell of its face, in O₂, Ga₂ at 0.3 Å, O₂ at 1.1 Å, Ga₂ at 1.9 Å"], "other_endings": [], "bonding": "shortest distance across 1.90 Å (Ga–O, the film's atom first); contacts within 1.17 times their covalent radii and 0.7 Å of both atoms' shortest: Ga–O 5.8 per nm² at 1.90–2.07 Å, O–Ti 1.9 per nm² at 1.95 Å, O–Mg 3.9 per nm² at 2.13–2.22 Å, Ga–Mg 1.9 per nm² at 2.75 Å", "structure": {"cell_A": [[5.199, 0.0, 0.0], [0.0, 9.969, 0.0], [0.0, 0.0, 51.2]], "symbols": "O O O Mg Ti Ti O O O O Ti Ti Mg O O O O O O Mg Ti Ti O O O O Ti Ti Mg O O O O O O Mg Ti Ti O O O O Ti Ti Mg O O O O O O Mg Ti Ti O O O O Ti Ti Mg O O O O O O Mg Ti Ti O O O O Ti Ti Mg O O O O O O Mg Ti Ti O O O O Ti Ti Mg O O O O O Ga Ga O O Ga Ga O O O O Ga Ga O O Ga Ga O O O O Ga Ga O O Ga Ga O O O O Ga Ga O O Ga Ga O O O O Ga Ga O O Ga Ga O O O O Ga Ga O O Ga Ga O O O O Ga Ga O O Ga Ga O O O O Ga Ga O O Ga Ga O O O O Ga Ga O O Ga Ga O O O O Ga Ga O O Ga Ga O O", "substrate_atoms": 96, "positions_from_the_learned_potential_A": [[4.05, 9.41, 6.63], [4.04, 5.54, 6.63], [4.89, 2.49, 6.85], [4.97, 7.48, 7.03], [0.21, 4.3, 7.31], [0.21, 0.69, 7.31], [1.19, 8.85, 7.29], [1.19, 6.1, 7.28], [1.95, 1.11, 7.83], [1.95, 3.88, 7.83], [2.77, 5.63, 8.01], [2.77, 9.32, 8.01], [3.24, 2.49, 8.36], [3.5, 7.48, 8.41], [4.42, 0.7, 8.82], [4.42, 4.29, 8.82], [2.53, 9.38, 10.04], [2.53, 5.58, 10.04], [3.37, 2.49, 10.41], [3.56, 7.48, 10.43], [4.14, 4.32, 10.74], [4.14, 0.66, 10.74], [4.94, 8.84, 10.98], [4.94, 6.11, 10.98], [0.56, 1.13, 11.38], [0.56, 3.86, 11.38], [1.36, 5.65, 11.61], [1.36, 9.3, 11.61], [1.94, 2.49, 11.83], [2.13, 7.48, 11.91], [3.0, 0.62, 12.24], [3.0, 4.36, 12.24], [1.18, 9.35, 13.54], [1.18, 5.61, 13.54], [2.04, 2.49, 13.87], [2.24, 7.48, 13.95], [2.81, 4.32, 14.17], [2.81, 0.67, 14.17], [3.59, 8.84, 14.47], [3.59, 6.12, 14.47], [4.44, 1.13, 14.79], [4.44, 3.85, 14.79], [0.03, 5.65, 15.1], [0.03, 9.3, 15.1], [0.6, 2.49, 15.32], [0.79, 7.48, 15.39], [1.66, 0.62, 15.72], [1.66, 4.36, 15.72], [5.04, 9.35, 17.02], [5.04, 5.61, 17.02], [0.7, 2.49, 17.35], [0.9, 7.48, 17.43], [1.47, 4.32, 17.65], [1.47, 0.67, 17.65], [2.25, 8.84, 17.95], [2.25, 6.12, 17.95], [3.1, 1.13, 18.28], [3.1, 3.85, 18.28], [3.89, 5.65, 18.58], [3.89, 9.3, 18.58], [4.46, 2.49, 18.8], [4.65, 7.48, 18.87], [0.32, 0.62, 19.21], [0.32, 4.36, 19.21], [3.7, 9.35, 20.5], [3.7, 5.61, 20.5], [4.56, 2.49, 20.84], [4.76, 7.48, 20.91], [0.13, 4.25, 21.13], [0.1, 0.65, 21.18], [0.9, 8.84, 21.49], [0.89, 6.1, 21.39], [1.76, 1.13, 21.74], [1.78, 3.83, 21.69], [2.52, 5.66, 21.94], [2.53, 9.34, 22.1], [3.11, 2.46, 22.34], [3.3, 7.47, 22.36], [4.19, 0.68, 22.76], [4.19, 4.29, 22.69], [2.31, 9.44, 23.99], [2.34, 5.46, 23.81], [3.16, 2.43, 24.5], [3.49, 7.46, 24.37], [4.02, 4.26, 24.61], [3.88, 0.64, 24.81], [4.78, 8.9, 24.75], [4.7, 6.02, 25.03], [0.15, 1.1, 25.97], [0.48, 3.73, 24.96], [1.31, 5.55, 25.25], [1.16, 9.1, 25.63], [1.82, 2.53, 26.06], [1.81, 7.34, 25.48], [2.68, 0.28, 26.26], [2.71, 4.6, 26.13], [3.34, 7.66, 44.57], [0.74, 8.72, 44.57], [4.19, 9.26, 44.14], [1.59, 2.14, 44.14], [0.18, 1.0, 43.55], [2.78, 0.42, 43.55], [3.91, 1.92, 42.73], [1.31, 9.48, 42.73], [4.65, 8.66, 42.31], [2.05, 7.72, 42.31], [1.17, 0.23, 40.93], [3.76, 1.2, 40.94], [1.91, 1.96, 40.57], [4.51, 9.44, 40.57], [3.08, 8.45, 39.79], [0.48, 7.93, 39.79], [1.64, 9.44, 39.01], [4.24, 1.96, 39.01], [2.38, 1.21, 38.67], [4.99, 0.22, 38.67], [4.09, 7.7, 37.23], [1.49, 8.68, 37.23], [4.83, 9.43, 36.9], [2.23, 1.96, 36.9], [0.79, 0.98, 36.11], [3.39, 0.45, 36.11], [4.56, 1.96, 35.32], [1.96, 9.44, 35.32], [0.1, 8.68, 34.99], [2.7, 7.7, 34.99], [1.8, 0.22, 33.55], [4.4, 1.21, 33.55], [2.54, 1.96, 33.22], [5.14, 9.43, 33.22], [3.72, 8.44, 32.44], [1.12, 7.92, 32.44], [2.3, 9.43, 31.68], [4.87, 1.97, 31.67], [3.01, 1.19, 31.31], [0.43, 0.23, 31.37], [4.81, 7.73, 29.92], [2.14, 8.67, 29.9], [0.33, 9.49, 29.63], [2.84, 1.95, 29.54], [1.43, 0.91, 28.74], [4.1, 0.4, 28.77], [5.07, 1.86, 27.9], [2.68, 9.39, 28.03], [0.86, 8.65, 27.49], [3.44, 7.69, 27.75], [3.34, 2.68, 44.57], [0.74, 3.74, 44.57], [4.19, 4.27, 44.14], [1.59, 7.12, 44.14], [0.18, 5.99, 43.55], [2.78, 5.41, 43.55], [3.91, 6.9, 42.73], [1.31, 4.5, 42.73], [4.65, 3.68, 42.31], [2.05, 2.74, 42.31], [1.17, 5.21, 40.93], [3.76, 6.18, 40.94], [1.91, 6.95, 40.57], [4.51, 4.45, 40.57], [3.08, 3.47, 39.79], [0.48, 2.94, 39.79], [1.64, 4.46, 39.01], [4.24, 6.95, 39.01], [2.38, 6.19, 38.67], [4.99, 5.21, 38.67], [4.09, 2.71, 37.23], [1.49, 3.7, 37.23], [4.83, 4.45, 36.9], [2.23, 6.94, 36.9], [0.79, 5.96, 36.11], [3.39, 5.43, 36.11], [4.56, 6.95, 35.32], [1.96, 4.45, 35.32], [0.1, 3.7, 34.99], [2.7, 2.71, 34.99], [1.8, 5.2, 33.55], [4.4, 6.19, 33.55], [2.54, 6.94, 33.22], [5.14, 4.45, 33.22], [3.7, 3.48, 32.45], [1.11, 2.94, 32.45], [2.27, 4.46, 31.65], [4.89, 6.92, 31.65], [3.03, 6.19, 31.26], [0.43, 5.19, 31.27], [4.7, 2.67, 29.92], [2.14, 3.71, 29.9], [0.28, 4.34, 29.48], [2.85, 6.92, 29.49], [1.43, 5.94, 28.58], [4.08, 5.4, 28.71], [5.16, 7.06, 28.13], [2.64, 4.35, 28.02], [0.8, 3.5, 27.67], [3.31, 2.59, 27.69]], "relaxed_positions_A": [[4.05, 9.41, 6.63], [4.04, 5.54, 6.63], [4.89, 2.49, 6.85], [4.97, 7.48, 7.03], [0.21, 4.3, 7.31], [0.21, 0.69, 7.31], [1.19, 8.85, 7.29], [1.19, 6.1, 7.28], [1.95, 1.11, 7.83], [1.95, 3.88, 7.83], [2.77, 5.63, 8.01], [2.77, 9.32, 8.01], [3.24, 2.49, 8.36], [3.5, 7.48, 8.41], [4.42, 0.7, 8.82], [4.42, 4.29, 8.82], [2.53, 9.38, 10.04], [2.53, 5.58, 10.04], [3.37, 2.49, 10.41], [3.56, 7.48, 10.43], [4.14, 4.32, 10.74], [4.14, 0.66, 10.74], [4.94, 8.84, 10.98], [4.94, 6.11, 10.98], [0.56, 1.13, 11.38], [0.56, 3.86, 11.38], [1.36, 5.65, 11.61], [1.36, 9.3, 11.61], [1.94, 2.49, 11.83], [2.13, 7.48, 11.91], [3.0, 0.62, 12.24], [3.0, 4.36, 12.24], [1.18, 9.35, 13.54], [1.18, 5.61, 13.54], [2.04, 2.49, 13.87], [2.24, 7.48, 13.95], [2.81, 4.32, 14.17], [2.81, 0.67, 14.17], [3.59, 8.84, 14.47], [3.59, 6.12, 14.47], [4.44, 1.13, 14.79], [4.44, 3.85, 14.79], [0.03, 5.65, 15.1], [0.03, 9.3, 15.1], [0.6, 2.49, 15.32], [0.79, 7.48, 15.39], [1.66, 0.62, 15.72], [1.66, 4.36, 15.72], [5.04, 9.35, 17.02], [5.04, 5.61, 17.02], [0.7, 2.49, 17.35], [0.9, 7.48, 17.43], [1.47, 4.32, 17.65], [1.47, 0.67, 17.65], [2.25, 8.84, 17.95], [2.25, 6.12, 17.95], [3.1, 1.13, 18.28], [3.1, 3.85, 18.28], [3.89, 5.65, 18.58], [3.89, 9.3, 18.58], [4.46, 2.49, 18.8], [4.65, 7.48, 18.87], [0.32, 0.62, 19.21], [0.32, 4.36, 19.21], [3.7, 9.35, 20.5], [3.7, 5.61, 20.5], [4.56, 2.49, 20.84], [4.76, 7.48, 20.91], [0.13, 4.26, 21.13], [0.1, 0.65, 21.17], [0.91, 8.84, 21.48], [0.89, 6.1, 21.4], [1.75, 1.13, 21.76], [1.78, 3.83, 21.69], [2.52, 5.65, 21.94], [2.54, 9.33, 22.1], [3.12, 2.46, 22.34], [3.29, 7.47, 22.36], [4.19, 0.68, 22.76], [4.19, 4.3, 22.69], [2.31, 9.43, 24.0], [2.34, 5.48, 23.82], [3.17, 2.43, 24.49], [3.48, 7.46, 24.37], [4.03, 4.27, 24.6], [3.88, 0.63, 24.8], [4.78, 8.89, 24.77], [4.7, 6.02, 25.02], [0.15, 1.1, 25.97], [0.48, 3.73, 24.97], [1.31, 5.55, 25.26], [1.16, 9.1, 25.62], [1.82, 2.53, 26.05], [1.81, 7.34, 25.5], [2.68, 0.29, 26.26], [2.72, 4.59, 26.12], [3.35, 7.66, 44.56], [0.75, 8.72, 44.56], [4.2, 9.26, 44.13], [1.6, 2.14, 44.13], [0.2, 1.01, 43.54], [2.79, 0.42, 43.54], [3.92, 1.92, 42.72], [1.32, 9.48, 42.71], [4.66, 8.66, 42.3], [2.06, 7.72, 42.3], [1.18, 0.23, 40.92], [3.78, 1.2, 40.92], [1.92, 1.96, 40.56], [4.52, 9.44, 40.56], [3.09, 8.46, 39.78], [0.49, 7.93, 39.78], [1.65, 9.44, 38.99], [4.25, 1.96, 38.99], [2.4, 1.21, 38.66], [5.0, 0.22, 38.66], [4.1, 7.7, 37.22], [1.5, 8.68, 37.22], [4.84, 9.44, 36.89], [2.24, 1.96, 36.89], [0.81, 0.98, 36.1], [3.41, 0.45, 36.1], [4.57, 1.96, 35.31], [1.97, 9.44, 35.31], [0.11, 8.69, 34.98], [2.71, 7.7, 34.98], [1.82, 0.22, 33.54], [4.42, 1.21, 33.54], [2.56, 1.96, 33.21], [5.16, 9.44, 33.21], [3.73, 8.44, 32.43], [1.13, 7.92, 32.43], [2.31, 9.43, 31.67], [4.88, 1.97, 31.66], [3.02, 1.19, 31.31], [0.44, 0.23, 31.36], [4.83, 7.73, 29.91], [2.15, 8.66, 29.89], [0.34, 9.49, 29.62], [2.86, 1.95, 29.53], [1.44, 0.91, 28.74], [4.11, 0.4, 28.77], [5.08, 1.86, 27.88], [2.69, 9.39, 28.03], [0.86, 8.65, 27.49], [3.46, 7.7, 27.74], [3.35, 2.68, 44.56], [0.75, 3.74, 44.56], [4.2, 4.28, 44.13], [1.6, 7.12, 44.13], [0.2, 5.99, 43.54], [2.79, 5.41, 43.54], [3.92, 6.9, 42.72], [1.32, 4.5, 42.71], [4.66, 3.68, 42.3], [2.06, 2.74, 42.3], [1.18, 5.21, 40.92], [3.78, 6.18, 40.92], [1.92, 6.95, 40.56], [4.52, 4.45, 40.56], [3.09, 3.47, 39.78], [0.49, 2.94, 39.78], [1.65, 4.46, 38.99], [4.25, 6.95, 38.99], [2.4, 6.19, 38.66], [5.0, 5.21, 38.66], [4.1, 2.71, 37.22], [1.5, 3.7, 37.22], [4.84, 4.45, 36.89], [2.24, 6.94, 36.89], [0.81, 5.96, 36.1], [3.41, 5.43, 36.1], [4.57, 6.95, 35.31], [1.97, 4.45, 35.31], [0.11, 3.7, 34.98], [2.71, 2.71, 34.98], [1.82, 5.2, 33.54], [4.42, 6.19, 33.54], [2.56, 6.94, 33.21], [5.16, 4.45, 33.21], [3.71, 3.48, 32.44], [1.12, 2.95, 32.44], [2.28, 4.47, 31.64], [4.9, 6.92, 31.64], [3.04, 6.2, 31.25], [0.44, 5.19, 31.26], [4.72, 2.68, 29.92], [2.15, 3.71, 29.89], [0.29, 4.34, 29.47], [2.86, 6.92, 29.47], [1.45, 5.94, 28.57], [4.09, 5.4, 28.71], [5.17, 7.06, 28.12], [2.65, 4.35, 28.01], [0.81, 3.5, 27.67], [3.32, 2.6, 27.69]], "largest_force_eV_per_A": 0.02}, "run_times": ["structure search with the learned potential PET-MAD and D3 (196 atoms): 571 s on 16 vCPUs (AMD EPYC).", "r²SCAN+rVV10 potentials and edges of a bulk crystal in our DFT code, 2 runs (10 to 16 atoms): 5 to 15 s each on 16 vCPUs (AMD EPYC, Intel Xeon).", "HSE06 band edges of a bulk crystal in our DFT code, 2 runs (10 to 16 atoms): 7 to 21 s each on 16 vCPUs (AMD EPYC, Intel Xeon).", "r²SCAN+rVV10 relaxation of a slab in our DFT code, 3 runs (96 to 196 atoms): 77 to 824 s each on 16 vCPUs (Intel Xeon).", "r²SCAN+rVV10 single point of a slab in our DFT code, 3 runs (96 to 196 atoms): 47 to 118 s each on 16 vCPUs (AMD EPYC, Intel Xeon)."]}